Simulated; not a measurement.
{"formula": "Sc2V4Si5", "space_group": "Ibam", "property": "orbital make-up of the electronic states", "method": {"name": "r²SCAN, with Löwdin's projections of the states", "program": "our DFT code", "known_error": "In our tests on 61 crystals, our DFT code and VASP agreed within 0.05 eV on a centre and 1 point on a share nine times in ten, but another choice of orbitals often changes a share by 10 to 60% of itself, and typically moves a centre by 0.1 eV, or by 0.3 for an early metal's d and 0.7 for a metal's p."}, "notes": ["Our DFT code projects the states on free atoms' orbitals, made orthogonal by Löwdin's method, and our own script averages over energy, so counts and shares are approximate.", "A shell's centre is the mean energy of the middle 80% of its filled states, over all its element's atoms, and its marks are the means around their 10% and 90% points. Its count includes its share of the bonds, so a formally empty shell has one too.", "Energies are from the Fermi level, and states are counted down to −17 eV. A shell may have gaps between its marks, so its centre is a mean and needn't be a level. Weight in a distant band can pull a mark far out, and the centre too.", "Densities of states are of both spins, and are converged to about 5%, except beside narrow peaks and in dips. Those at the Fermi level are averaged over about 0.1 eV, so beside a steep edge they take in its tail.", "The rest of the states lies in shells that aren't named, such as most elements' outer s, or in no orbital, as between the atoms. Most metals' empty p shells aren't projected on, so their neighbours' counts and shares take in part of that weight.", "The d shell of Sc is wide enough to take in part of the neighbours' states, so its weight in the filled states and at the Fermi level can be too high.", "The remaining notes are on the crystal's structure and ground state.", "r²SCAN can give a metal moments that are too large, or that the real one lacks, and can choose the wrong order."], "structure": {"cell": {"a": 7.73, "b": 16.383, "c": 4.991}, "sites": [["Sc", "8j", 0.1194, 0.142, 0], ["V", "8g", 0, 0.3117, 0.25], ["V", "8j", 0.2447, 0.4384, 0], ["Si", "4a", 0, 0, 0.25], ["Si", "8j", 0.0799, 0.5637, 0], ["Si", "8j", 0.2053, 0.788, 0]], "relaxed_in": "r²SCAN", "starting_structure": "a guess, made by putting other elements into another crystal's structure, and relaxing or resizing it with learned potentials"}, "values": {"filled_shells": {"Sc 3d": {"electrons_per_atom": 2.1, "centre_eV": -2.11, "lower_mark_eV": -6.3, "upper_mark_eV": -0.4}, "V 3d": {"electrons_per_atom": 4.1, "centre_eV": -1.73, "lower_mark_eV": -4.5, "upper_mark_eV": -0.3}, "Si 3p": {"electrons_per_atom": 3.0, "centre_eV": -3.36, "lower_mark_eV": -7.0, "upper_mark_eV": -1.4}}, "states_at_the_fermi_level_per_eV_per_atom": 0.23, "mean_states_per_eV_per_atom_in_ranges_from_the_fermi_level": {"−1.5 to 0 eV": 0.75, "−0.3 to 0 eV": 0.61, "0 to 0.3 eV": 0.39, "0 to 1.5 eV": 0.6}, "shares_at_the_fermi_level_percent": {"V 3d": 73, "Sc 3d": 14, "Si 3p": 6, "the rest": 7}, "states_at_the_fermi_level_per_eV_per_atom_of_its_element": {"Sc 3d": 0.18, "V 3d": 0.45, "Si 3p": 0.032}}, "ground_state": {"method": "r²SCAN", "program": "our DFT code", "energy_above_hull_meV_per_atom": 14, "magnetic_order": "antiferromagnetic"}, "notes_on_the_results": {"notes": ["Within 1.5 eV of the Fermi level the density of states, per eV and atom and averaged over about 0.1 eV, is highest (1.15) at −1.30 eV. Within 1.5 eV of the Fermi level it is lowest (0.22) at +0.05 eV."]}, "run_times": {"this_property": ["Our DFT code, r²SCAN single point with density of states (22 atoms, 8×8×8 k-mesh, 14×14×14 k-mesh for the density of states, spin-polarised): 17 min on 16 vCPUs (AMD EPYC)."]}}